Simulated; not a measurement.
{"what": "One Cl atom of 25 eV hits bare TiN(100), along the normal, as an ion from a plasma would", "aimed_at": "point 1 of an evenly scattered sequence", "series": "Other records change one of the energy, the projectile, the angle, the aim and the surface.", "method": "Born–Oppenheimer dynamics on r²SCAN forces from plane-wave PAW DFT in VASP, at a cutoff of 400 eV, with the PAW files Ti_sv_GW, N_GW_new and Cl_h, the Γ point, Gaussian smearing of 0.2 eV and no dipole correction. Our script moved the atoms by velocity Verlet, with a varying time step. The slab was relaxed in r²SCAN, to forces of 0.03 eV/Å, and starts at rest, with no thermal or zero-point motion. The Cl arrives as a neutral atom with 25 eV far from the surface, and stands for an ion that has been neutralised on its way in. It starts 1.0 Å beyond a bond's length, without spin, which the metal would soon quench, and at the speed that gives the total energy of the spin-polarised atom far away. The atoms at the slab's back are on weak springs, with friction and a mass of at least 16 daltons, so that they take up the shock as a deep solid would. Atoms over 5.3 Å to the side of the first contact have a weaker friction, which takes up what would have spread sideways, unless the projectile has touched them or they're off their sites. Spin-polarised states are tried as atoms come loose, but only for H and for those with two or more unpaired electrons when free, and not always for fast ones, which can be taken out from 1 Å beyond a bond's length. If a trial's state is lower, and the atom or group that gains the moment is loose, that gets the difference back as motion, having been pulled back by too high a state. Otherwise the difference is lost. Whatever comes clear of the slab is taken out of the cell, and its energy is corrected for the rest of its way by calculating it and the slab apart. The run ends 60 fs after the last atom had 1 eV or was on its way out, or at a limit of time or steps. It goes on for up to 510 fs after the hardest collision while a halogen, or a projectile heavier than He, is driven in and most of the energy is potential, since it may then rebound. If a bond has changed, an atom other than H is over 2 Å from its place, or the slab has gained or lost an atom, it's then relaxed with its back held, which is a sudden quench. In the energy's account and the table of steps, what can't get away counts as it was when taken out.", "surface": "The slab was cut from the bulk crystal, with 4 atomic layers. The lowest 2 are held at the bulk's places. For this impact it was repeated sideways, to 2.5 times the area and thickened by 2.1 Å of its crystal. The cell is Ti₁₀₀N₁₀₀, over 178 Å², and 8.5 Å thick. Here only 40 atoms count as its back, and the rest are free.", "known_errors": "This is one trajectory, and no yield or mean. The first collision changes smoothly with the aim and the energy, but what leaves and what damage stays can change wholly with a shift of a few tenths of an Å, as a real surface's vibrations would bring. The surface is undamaged, where one under a plasma is soon disordered. The electrons stay in their ground state, so an ion's neutralisation energy and any heating of the electrons are left out. Along the part of its path that lies no more than 1 Å outside the slab, Lindhard and Scharff's formula puts the projectile's loss to them at 0.6 eV (2% of its energy), which is only a rough guide for so slow an atom. The usual cells' sizes and frictions were tested with the learned potential NEP89 and a ZBL repulsion, on 780 impacts of Ar at 25 to 75 eV on 13 surfaces, against cells of about 800 to 1,500 atoms, which for the amorphous ones were wider but no deeper. The projectile's fate was the same in 97%, and the energy that it kept differed by a mean 0.4% of the impact's. Where either cell lost an atom off its top, both lost as many in about 70%. The counts of broken bonds differed by 28% of their mean. This sort of impact hasn't been checked against measurements.", "doubts": ["Some of these results are doubtful; see the notes after them."], "depths": "Depths count down from the host's top, which is the highest atom of its own elements in the slab at rest, outside any loose molecule, and are negative above that. Bonds are judged by distance.", "first_atoms_near_the_line_of_flight_in_r²SCAN": [{"atom": "N", "depth_Å": 0.0, "off_the_line_by_Å": 1.08, "bonded_to": "5 Ti", "its_shortest_bond_Å": 2.12, "Bader_charge_e": -1.77}, {"atom": "Ti", "depth_Å": 0.18, "off_the_line_by_Å": 1.12, "bonded_to": "5 N", "its_shortest_bond_Å": 1.99, "Bader_charge_e": 1.83}, {"atom": "Ti", "depth_Å": 2.18, "off_the_line_by_Å": 1.08, "bonded_to": "6 N", "its_shortest_bond_Å": 2.11, "Bader_charge_e": 1.76}, {"atom": "N", "depth_Å": 2.16, "off_the_line_by_Å": 1.12, "bonded_to": "6 Ti", "its_shortest_bond_Å": 1.99, "Bader_charge_e": -1.83}], "outcome_in_r²SCAN": "The Cl is reflected, but lacks 1.29 eV along the normal to get away, and so would fall back and probably bond, which wasn't followed. Nothing else leaves within 356 fs. No bond is left broken or new.", "the_trajectory_in_r²SCAN": {"fs": 356, "steps": 185, "the_projectile's_greatest_depth_Å": -0.45, "its_closest_approaches_Å": {"N": 1.74, "Ti": 1.57}, "what_came_clear": [{"what": "Cl", "through": "the top", "clear_after_fs": 196, "lacks_along_the_normal_to_get_away_eV": 1.29, "kinetic_energy_sideways_eV": 1.12, "cost_of_the_rest_of_its_way_when_taken_out_eV": 2.22}], "greatest_kinetic_energy_of_one_of_the_slab's_atoms_eV": {"Ti": {"in_the_trajectory": 8.65, "from_a_head-on_collision_of_two_free_atoms": 24.44}, "N": {"in_the_trajectory": 3.31, "from_a_head-on_collision_of_two_free_atoms": 20.3}}, "where_the_energy_is_at_the_end_eV": {"the_motion_of_all_that_left": 2.06, "the_motion_of_all_that_stayed": 7.12, "potential_energy": 4.39, "taken_up_by_friction": 10.87, "lost_by_the_total's_error": 0.57}, "some_steps": {"columns": ["fs", "the projectile's depth, Å", "its kinetic energy, eV", "its nearest atom, Å", "the slab's kinetic energy, eV", "the potential energy, eV"], "rows": [[0.7, -3.21, 27.83, "N 3.39", 0.0, -2.83], [5.8, -2.58, 28.17, "N 2.81", 0.05, -3.22], [10.9, -1.95, 27.34, "N 2.29", 0.23, -2.59], [16.3, -1.33, 21.37, "Ti 1.83", 0.88, 2.72], [21.0, -0.89, 10.6, "Ti 1.57", 3.27, 11.15], [24.9, -0.66, 6.01, "Ti 1.67", 8.5, 10.4], [41.5, -0.48, 1.06, "Ti 2.00", 11.94, 11.9], [63.1, -0.92, 1.78, "Ti 2.78", 7.21, 15.82], [98.7, -1.89, 2.77, "N 2.49", 10.05, 11.24], [128.5, -2.95, 2.94, "Ti 3.07", 12.74, 7.27], [144.7, -3.45, 2.47, "N 3.24", 12.43, 7.33], [183.3, -4.44, 2.15, "N 4.13", 9.04, 9.73], [224.3, null, null, null, 7.36, 9.75], [350.3, null, null, null, 7.07, 4.65]]}}, "the_hardest_collision": {"about": "The step with the greatest force on the projectile, before anything had left. Its potential energy counts from the slab at rest and the projectile far away, and is a single point in each method on r²SCAN's structures. ", "fs": 21.0, "depth_Å": -0.89, "nearest_atom": "Ti", "distance_Å": 1.57, "r²SCAN_force_eV_per_Å": 39.1, "the_projectile's_kinetic_energy_eV": 10.6, "potential_energy_eV": {"r²SCAN": 11.15, "r²SCAN+rVV10": 10.94, "PBEsol": 10.16, "RPBE": 11.87}, "the_methods'_spread": "1.71 eV, which is 7% of the impact's energy"}, "starting_structure": {"about": "36 atoms at and beneath the first contact, relaxed in r²SCAN. All places are in Cartesian Å, with x and y from the aim, and z from the host's top. The line of flight crosses x = y = 0 at z = 1.98.", "cell": [[12.673, 4.224, 0.0], [-4.224, 12.673, 0.0], [0.0, 0.0, 22.5]], "atoms": ["N -1.04 -0.31 0.00", "N 1.08 1.80 0.00", "N 1.08 -2.43 0.00", "N 3.19 -0.31 0.00", "N -3.15 1.80 0.00", "N -3.15 -2.43 0.00", "N -1.04 3.91 0.00", "N -1.04 -4.54 0.00", "Ti 1.08 -0.31 -0.18", "Ti -1.04 1.80 -0.18", "Ti -1.04 -2.43 -0.18", "Ti -3.15 -0.31 -0.18", "Ti 3.19 1.80 -0.18", "Ti 3.19 -2.43 -0.18", "Ti 1.08 3.91 -0.18", "Ti 1.08 -4.54 -0.18", "Ti -3.15 3.91 -0.18", "N 1.08 -0.31 -2.16", "N -1.04 1.80 -2.16", "N -1.04 -2.43 -2.16", "N -3.15 -0.31 -2.16", "N 3.19 1.80 -2.16", "N 3.19 -2.43 -2.16", "N 1.08 3.91 -2.16", "Ti -1.04 -0.31 -2.18", "Ti 1.08 1.80 -2.18", "Ti 1.08 -2.43 -2.18", "Ti 3.19 -0.31 -2.18", "Ti -3.15 1.80 -2.18", "Ti -3.15 -2.43 -2.18", "Ti -1.04 3.91 -2.18", "Ti 1.08 -0.31 -4.26", "Ti -1.04 1.80 -4.26", "Ti -1.04 -2.43 -4.26", "N -1.04 -0.31 -4.28", "N 1.08 1.80 -4.28"]}, "notes_on_the_results": {"doubts": ["The total energy fell by up to 0.57 eV (2% of the impact's energy).", "The Cl that was too slow to get away was taken out all the same, so the slab afterwards lacks it."]}, "run_times": ["r²SCAN relaxation in VASP, 2 runs (200 atoms): 3,911 to 8,617 s each on 32 vCPUs (AMD EPYC).", "single points of a free atom or molecule in VASP, in several spin states (r²SCAN) (1 atoms): 28 s on 16 vCPUs (AMD EPYC).", "a leg of a r²SCAN trajectory in VASP, 6 runs (201 atoms): 9,958 to 13,420 s each on 32 vCPUs (AMD EPYC, Intel Xeon).", "single points in VASP (r²SCAN, r²SCAN+rVV10, PBEsol, RPBE), 2 runs (200 to 201 atoms): 2,118 to 2,329 s each on 32 vCPUs (AMD EPYC).", "single points of a free atom or molecule in VASP, in several spin states (r²SCAN, r²SCAN+rVV10, PBEsol, RPBE) (1 atoms): 68 s on 16 vCPUs (AMD EPYC).", "r²SCAN single point in VASP, with Bader's charges by critic2 (200 atoms): 1,158 s on 32 vCPUs (AMD EPYC)."]}